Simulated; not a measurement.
{"formula": "Y10Mg3Ru", "space_group": "P6_3/mmc", "property": "magnetic ground state among collinear orders", "method": {"name": "r²SCAN", "program": "dft", "known_error": "On metals with no moment on V to Ni or in an f shell in our tests, it told rightly whether a magnet has a net moment or is an antiferromagnet in 4 of 7, gave moments to 7 of 18 that have no magnetic order, and made weak magnets' moments several times too large. Its competing phases and elements may have used any of our builds. Put on one zero, their energies agreed within 0.13 meV per atom in nine of ten, but about one magnetic run in fifty ended in another state."}, "notes": ["The moments are spins alone, and a site's is that within a sphere whose radius is about 0.4 of its atom's shortest bond.", "A label such as Y1 counts that element's sites, in the structure's order."], "caution": "Some of these results are doubtful; see the notes after them.", "values": {"magnetic_order": "antiferromagnetic", "kind_of_order_is_decided_in_this_method": true, "net_moment_μB_per_formula_unit": 0.0, "site_moments_μB": {"Y1": [0.19, -0.19], "Y3": [0.04, -0.04]}, "list_of_orders": [{"order": "the ground state's order (spins opposed in 2/3 of the Y1–Y1 pairs at 9.75 Å)", "energy_meV_per_magnetic_atom": -11.7}, {"order": "no moments", "energy_meV_per_magnetic_atom": 0}]}, "structure": {"cell": {"a": 9.752, "c": 10.009}, "sites": [["Y", "2a", 0, 0, 0], ["Y", "6h", 0.5416, 0.0832, 0.25], ["Y", "12k", 0.2116, 0.4232, 0.0607], ["Mg", "6h", 0.8882, 0.7764, 0.25], ["Ru", "2c", "1/3", "2/3", 0.25]], "relaxed_in": "r²SCAN", "starting_structure": "a guess, made by putting other elements into another crystal's structure, and relaxing or resizing it with learned potentials"}, "ground_state": {"method": "r²SCAN", "program": "dft", "energy_above_hull_meV_per_atom": 18}, "notes_on_the_results": {"notes": ["By their coarse meshes of k-points, the list's energies can be several meV off.", "Spins are parallel out to 5.00 Å, and opposed in 2/3 of the Y1–Y1 pairs at 9.75 Å and in none at 10.01 Å. The spins form alternating (100) layers, 8.4 Å apart. DFT often gives a metal weak moments that the real one lacks, so this one's may not be real.", "This is the lowest state found from 14 collinear starts. The list's distances and energies, per magnetic atom, are from rougher runs with fewer k-points, on the structure relaxed from parallel spins. With the full k-points, and relaxed only where that promised a gain, this state lies 10.0 meV per magnetic atom below the state without moments. Relaxing this order promised next to no gain, so its structure is the one to which the parallel start relaxed. The atoms that count as magnetic here are 1/10 of the Y."]}}